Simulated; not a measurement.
{"series": "On bare monoclinic ZrO₂(-111), a reagent converts the oxide: one Zr atom leaves with F ligands, and the rest of the reagent stays", "what_changes": "the reagent", "about": "These values are gathered from the members' own records, and the series may have further members that aren't given here. A pair of members is compared in the methods that have both. The methods disagree on it if two put it in opposite orders, each by more than any stated margin, and it's otherwise too close to tell if one is within that margin. Signs are counted likewise. A percentage is null where the mean size is within the margin. Agreement between methods doesn't show that they're right.", "quantities": [{"quantity": "the energy of the conversion, in eV", "methods_and_checks": ["A model of a step in thermal atomic layer etching. Materials and reagents are varied systematically, so this pair needn't be a known or workable etch. Each value is the energy of its equation's right side less the left, so a large positive one is a very unfavourable step. What isn't in square brackets is a gas. Each gas is the one written molecule, though some would condense or form dimers, as those of Al and Ga do strongly. A conversion counts from the free reagent and the bare surface, so it includes the binding of all that stays. The merely adsorbed reagent may lie far lower, so a negative value doesn't show that the oxide is etched. Plane-wave PAW DFT, with no zero-point terms. Learned potentials proposed the structures, r²SCAN+rVV10 converged them, and any other method is a single point on those. RPBE has no dispersion term, so can put a state that dispersion binds, as it does a large adsorbed molecule, far too high. This sort of step hasn't been checked against measurements on surfaces. With two or more ligands on the atom, one search alone can miss a far lower form. "], "members": [{"member": "BF₃", "note": "[surface] + 2 BF₃ → [converted surface, 2 F] + ZrF₄. In the converted surface, 1 of the surface's own O has changed site. That state's energy includes this, on which the methods can differ much.", "r²SCAN+rVV10": -2.14, "HSE06-D3(BJ)": -1.74, "rev-vdW-DF2": -2.03, "RPBE": -1.45, "ωB97M-V": -2.2}, {"member": "NbF₅", "note": "[surface] + NbF₅ → [converted surface, 1 F] + ZrF₄.", "r²SCAN+rVV10": -0.73, "HSE06-D3(BJ)": -0.66, "rev-vdW-DF2": -0.73, "RPBE": -0.52, "ωB97M-V": -0.77}, {"member": "SiF₄", "note": "[surface] + SiF₄ → [converted surface] + ZrF₄.", "r²SCAN+rVV10": 2.37, "HSE06-D3(BJ)": 2.42, "rev-vdW-DF2": 1.96, "RPBE": 1.26, "ωB97M-V": 2.37}, {"member": "TaF₅", "note": "[surface] + TaF₅ → [converted surface, 1 F] + ZrF₄.", "r²SCAN+rVV10": -0.67, "HSE06-D3(BJ)": -0.62, "rev-vdW-DF2": -0.69, "RPBE": -0.48, "ωB97M-V": -0.76}, {"member": "TiF₄", "note": "[surface] + TiF₄ → [converted surface] + ZrF₄.", "r²SCAN+rVV10": 0.81, "HSE06-D3(BJ)": 0.8, "rev-vdW-DF2": 0.69, "RPBE": 0.44, "ωB97M-V": 0.88}, {"member": "WF₆", "note": "[surface] + WF₆ → [converted surface, 2 F] + ZrF₄. In the converted surface, 1 of the surface's own O has changed site. That state's energy includes this, on which the methods can differ much.", "r²SCAN+rVV10": -1.58, "HSE06-D3(BJ)": -1.79, "rev-vdW-DF2": -1.61, "RPBE": -1.61, "ωB97M-V": -1.84}], "agreement": {"margin": 0.03, "all methods but RPBE": {"on_each_member's_sign": {"agree": 6, "disagree": 0}, "on_each_pair's_order": {"agree": 13, "disagree": 1, "too_close_to_tell": 1}}, "all methods": {"on_each_member's_sign": {"agree": 6, "disagree": 0}, "on_each_pair's_order": {"agree": 13, "disagree": 1, "too_close_to_tell": 1}}, "HSE06-D3(BJ) against r²SCAN+rVV10": {"on_each_member's_sign": {"agree": 6, "disagree": 0}, "on_each_pair's_order": {"agree": 14, "disagree": 1}, "mean_difference": 0.0583, "mean_absolute_difference_as_percent_of_the_mean_size": 9.5, "mean_absolute_difference_in_changes_between_members_as_percent_of_their_mean_size": 11.0}, "rev-vdW-DF2 against r²SCAN+rVV10": {"on_each_member's_sign": {"agree": 6, "disagree": 0}, "on_each_pair's_order": {"agree": 15, "disagree": 0}, "mean_difference": -0.0783, "mean_absolute_difference_as_percent_of_the_mean_size": 8.3, "mean_absolute_difference_in_changes_between_members_as_percent_of_their_mean_size": 10.0}, "ωB97M-V against r²SCAN+rVV10": {"on_each_member's_sign": {"agree": 6, "disagree": 0}, "on_each_pair's_order": {"agree": 14, "disagree": 0, "too_close_to_tell": 1}, "mean_difference": -0.0633, "mean_absolute_difference_as_percent_of_the_mean_size": 6.3, "mean_absolute_difference_in_changes_between_members_as_percent_of_their_mean_size": 6.5}, "RPBE against r²SCAN+rVV10": {"on_each_member's_sign": {"agree": 6, "disagree": 0}, "on_each_pair's_order": {"agree": 14, "disagree": 1}, "mean_difference": -0.07, "mean_absolute_difference_as_percent_of_the_mean_size": 31.3, "mean_absolute_difference_in_changes_between_members_as_percent_of_their_mean_size": 36.8}}}]}